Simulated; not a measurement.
{"material": "Fm-3m HfN(100) on Pnnm PtO₂(110)", "family": "metals on semiconductors and insulators", "design": {"substrate": "PtO2", "film": "HfN", "fit": 1}, "method": "One abrupt interface between two stoichiometric slabs in vacuum, at 0 K, with the film strained to the substrate. Indices are on the axes of each space group's standard setting. Each crystal was relaxed beforehand in r²SCAN+rVV10 in VASP. The learned potential PET-MAD ranked its faces and endings, and with D3 chose the arrangement, and but for magnetic metals and some other magnets set the film's thinning and inner displacements and each slab's far face, which DFT holds as they are. r²SCAN+rVV10 in our DFT code (PAW, 480 eV, dipole correction) relaxed up to 6 Å on each side of the interface, and the same atoms of each slab alone, for up to three pairs of endings. The values are those of the pair with the highest work of separation less the cost of its two cuts, which is the potential's less what the bare slabs gain in DFT. Band edges are those of the unstrained bulk crystals in HSE06, plus any spin–orbit shift from r²SCAN in VASP, lined up by the atoms' potentials in each slab's middle, and followed to the interface along any field there.", "check_against_measurements": {"summary": "The barriers were compared with published measurements on 249 pairs, whatever face was measured and with a pair's two barriers related by its measured gap, and were 0.45 eV off for electrons and 0.53 for holes (root mean square), with the largest misses on wide gaps. Their differences between two substrates under one metal beat predicting none, though for electrons only narrowly without the gaps of over 5 eV, but those between two metals on one substrate didn't: they were 0.44 eV off against 0.38, though 70% of those measured at 0.2 eV or more had the right sign. The works were compared with those of 62 pairs, mostly from liquid drops on ceramics or glass and then raised by 28% (the median by which the solid metals' calculated surface energies exceed their liquids' measured surface tensions), and were 0.76 J/m² too high on average, most of all on nitrides, SiC and diamond, and their differences were worse than predicting none (1.04 against 0.54 J/m²). The dipole is unchecked. Where two metals' barriers were calculated to differ by 0.65 eV or more, the measured difference was typically a third of that, so a ranking of metals is the calculation's, and may not hold in real contacts. The 25 electron barriers that were calculated at 0.6 eV or less, with 1.5 eV or more for holes, were 0.5 eV too low on average. About a fifth of the library was added after this comparison: most of its magnets, ordered alloys and semimetals, every crystal of over 24 atoms, and those with Pr, Nd or a noble gas. Eleven electron barriers with those metals, seven of them Cr's, were then 0.77 eV off, or 0.43 without Cr on BN, which was 2.2 eV too low. Three more were stopped unfinished.", "properties": {"electron barrier": {"bar": "missed, with an error in a change of substrate of 0.63 eV, against a bar of 0.40 and 1.31 for predicting no change", "least_change_taken_as_resolved": "0.65 eV"}, "hole barrier": {"bar": "missed, with an error in a change of substrate of 0.80 eV, against a bar of 0.40 and 1.71 for predicting no change", "least_change_taken_as_resolved": "0.8 eV"}}, "failed": {"a barrier's change between two metals on one substrate": "an error of 0.44 eV, against a bar of 0.40 and 0.38 for predicting no change", "work of separation": "an error in a change of 1.04 J/m², against a bar of 0.45 and 0.54 for predicting no change"}}, "known_limit": "Against measurements of liquid metals on crystals with a gap, this method's works of separation did worse than predicting no change. They are those of ideal, clean faces, and can be many times the measured ones, above all on diamond, SiC and nitrides.", "warnings": ["Nothing tests how far the two crystals would react in time, or whether this interface could be grown. Other faces, endings or oxygen contents can give very different values."], "caution": "Some of these results are doubtful; see the notes after them.", "substrate": {"formula": "PtO2", "space_group": "Pnnm", "lattice_lengths_A": [4.501, 4.525, 3.154], "face": "(110)", "cells_in_the_ending": 1, "outer_planes_before_relaxing": "O, O at 0.9 Å, Pt₂ at 1.2 Å, O at 1.5 Å", "on_the_relaxed_bare_face": "each element's outermost atom lies at a depth of 0.0 Å for O and 1.2 Å for Pt", "hse06_gap_eV": 2.11, "r2scan_rvv10_gap_without_spin_orbit_coupling_eV": 0.87, "spin_orbit_coupling_included": true, "bare_ionisation_energy_eV": 8.44, "bare_electron_affinity_eV": 6.33}, "film": {"formula": "HfN", "space_group": "Fm-3m", "lattice_lengths_A": [4.514, 4.514, 4.514], "face": "(100)", "cells_in_the_ending": 1, "outer_planes_before_relaxing": "HfN, HfN at 2.3 Å", "on_the_relaxed_bare_face": "each element's outermost atom lies at a depth of 0.0 Å for N and 0.2 Å for Hf", "note": "The lattice lengths are the unstrained crystal's, and the bare levels the strained film's.", "bare_work_function_eV": 2.15}, "fit": "2 cells of HfN(100) on 1 of PtO₂(110), with [011] along [001], in 20.1 Å² and 66 atoms; the film is strained by +0.0% and −1.2% in the plane and +0.4% along its normal", "values": {"electron_barrier_eV": 0.94, "hole_barrier_eV": 1.17, "work_of_separation_J_per_m2": 4.88, "shortest_distance_across_A": 2.14, "interface_dipole_eV": -5.11}, "standard_errors": {}, "definitions": {"electron_barrier_eV": "The substrate's conduction edge less the Fermi level.", "hole_barrier_eV": "The Fermi level less the substrate's valence edge.", "work_of_separation_J_per_m2": "The energy to part the interface into two relaxed slabs, with the film still strained.", "shortest_distance_across_A": "The shortest distance between an atom of the substrate and one of the film.", "interface_dipole_eV": "How far joining raises the film's levels against the substrate's, from where a common vacuum level puts them."}, "search": ["the learned potential PET-MAD, with D3's dispersion, relaxed 32 placings, and has a work of separation of 4.66 J/m² for this one", "PtO₂ ends, before relaxing and in one cell of its face, in O, O at 0.9 Å, Pt₂ at 1.2 Å, O at 1.5 Å", "HfN ends, before relaxing and in one cell of its face, in HfN, HfN at 2.3 Å"], "other_endings": [], "bonding": "shortest distance across 2.14 Å (Hf–O, the film's atom first); contacts within 1.17 times their covalent radii and 0.7 Å of both atoms' shortest: Hf–O 19.9 per nm² at 2.14–2.43 Å, Hf–Pt 5.0 per nm² at 2.80 Å", "structure": {"cell_A": [[3.154, 0.0, 0.0], [0.0, 6.383, 0.0], [0.0, 0.0, 48.0]], "symbols": "O O Pt Pt O O O O Pt Pt O O O O Pt Pt O O O O Pt Pt O O O O Pt Pt O O O O Pt Pt O O O O Pt Pt O O Hf N Hf N Hf N Hf N Hf N Hf N Hf N Hf N Hf N Hf N Hf N Hf N", "substrate_atoms": 42, "positions_from_the_learned_potential_A": [[3.15, 3.17, 6.58], [1.58, 5.24, 7.5], [3.15, 0.07, 7.77], [1.57, 3.27, 7.78], [1.57, 1.29, 7.78], [3.15, 3.43, 9.03], [0.0, 6.04, 9.77], [1.58, 1.91, 10.67], [3.15, 3.13, 10.99], [1.58, 6.32, 10.99], [1.58, 4.34, 11.29], [0.0, 0.24, 12.2], [0.0, 2.8, 12.97], [1.58, 5.1, 13.86], [0.0, 6.32, 14.18], [1.58, 3.12, 14.18], [1.58, 1.15, 14.5], [0.0, 3.45, 15.39], [0.0, 6.01, 16.16], [1.58, 1.93, 17.05], [0.0, 3.14, 17.37], [1.58, 6.33, 17.37], [1.58, 4.35, 17.69], [0.0, 0.28, 18.58], [0.0, 2.83, 19.35], [1.58, 5.14, 20.24], [0.0, 6.35, 20.56], [1.58, 3.16, 20.56], [1.58, 1.18, 20.88], [0.0, 3.48, 21.77], [0.0, 6.04, 22.54], [1.58, 1.93, 23.47], [3.15, 3.15, 23.75], [1.58, 6.34, 23.76], [1.58, 4.36, 24.08], [3.15, 0.15, 24.97], [3.15, 2.76, 25.73], [1.57, 5.09, 26.73], [3.15, 6.19, 27.29], [1.57, 3.1, 26.93], [1.58, 1.14, 27.76], [3.15, 3.22, 28.21], [1.58, 2.96, 41.21], [0.0, 4.55, 41.42], [3.15, 4.55, 39.05], [1.58, 2.96, 39.07], [1.57, 2.96, 36.8], [3.15, 4.55, 36.8], [3.15, 4.55, 34.53], [1.58, 2.96, 34.56], [1.57, 2.93, 32.28], [3.15, 4.56, 32.16], [3.15, 4.58, 29.84], [1.57, 2.93, 30.18], [1.58, 6.15, 41.21], [0.0, 1.36, 41.42], [3.15, 1.36, 39.05], [1.58, 6.15, 39.07], [1.57, 6.15, 36.8], [3.15, 1.36, 36.8], [3.15, 1.36, 34.54], [1.58, 6.15, 34.55], [1.57, 6.17, 32.27], [3.15, 1.35, 32.19], [3.15, 1.4, 29.58], [1.57, 6.14, 30.12]], "relaxed_positions_A": [[3.15, 3.17, 6.58], [1.58, 5.24, 7.5], [3.15, 0.07, 7.77], [1.57, 3.27, 7.78], [1.57, 1.29, 7.78], [3.15, 3.43, 9.03], [0.0, 6.04, 9.77], [1.58, 1.91, 10.67], [3.15, 3.13, 10.99], [1.58, 6.32, 10.99], [1.58, 4.34, 11.29], [0.0, 0.24, 12.2], [0.0, 2.8, 12.97], [1.58, 5.1, 13.86], [0.0, 6.32, 14.18], [1.58, 3.12, 14.18], [1.58, 1.15, 14.5], [0.0, 3.45, 15.39], [0.0, 6.01, 16.16], [1.58, 1.93, 17.05], [0.0, 3.14, 17.37], [1.58, 6.33, 17.37], [1.58, 4.35, 17.69], [0.0, 0.28, 18.58], [0.0, 2.83, 19.35], [1.58, 5.14, 20.24], [0.0, 6.35, 20.56], [1.58, 3.16, 20.56], [1.58, 1.18, 20.88], [0.0, 3.48, 21.77], [0.0, 6.04, 22.54], [1.58, 1.93, 23.43], [3.15, 3.15, 23.74], [1.58, 6.34, 23.75], [1.58, 4.36, 24.08], [3.15, 0.17, 24.97], [3.15, 2.77, 25.71], [1.58, 5.11, 26.71], [3.15, 6.23, 27.23], [1.58, 3.13, 26.9], [1.58, 1.16, 27.71], [3.15, 3.23, 28.17], [1.58, 2.99, 41.19], [0.0, 4.59, 41.4], [3.15, 4.59, 39.03], [1.58, 2.99, 39.05], [1.58, 2.99, 36.77], [3.15, 4.59, 36.77], [3.15, 4.59, 34.47], [1.58, 2.98, 34.54], [1.58, 2.99, 32.25], [3.15, 4.59, 32.11], [3.15, 4.63, 29.8], [1.58, 2.96, 30.14], [1.58, 6.18, 41.19], [0.0, 1.39, 41.4], [3.15, 1.39, 39.03], [1.58, 6.18, 39.05], [1.58, 6.18, 36.77], [3.15, 1.4, 36.77], [3.15, 1.39, 34.5], [1.58, 6.2, 34.54], [1.58, 6.19, 32.25], [3.15, 1.39, 32.18], [3.15, 1.43, 29.54], [1.58, 6.2, 30.09]], "largest_force_eV_per_A": 0.056}, "notes_on_the_results": {"warnings": ["Alone, the slab of PtO₂ has states deep in its gap, as a face that isn't fully reconstructed does. Its bare levels, the dipole and the work may therefore be far from a real surface's, and so may the line-up where the crystals hardly bond."]}, "run_times": ["structure search with the learned potential PET-MAD and D3 (66 atoms): 114 s on 16 vCPUs (Intel Xeon).", "r²SCAN+rVV10 potentials and edges of a bulk crystal in our DFT code (6 atoms): 5 s on 16 vCPUs (AMD EPYC).", "HSE06 band edges of a bulk crystal in our DFT code (6 atoms): 6 s on 16 vCPUs (AMD EPYC).", "r²SCAN+rVV10 relaxation of a slab in our DFT code, 3 runs (24 to 66 atoms): 58 to 295 s each on 16 vCPUs (AMD EPYC, Intel Xeon).", "r²SCAN+rVV10 single point of a slab in our DFT code, 3 runs (24 to 66 atoms): 43 to 152 s each on 16 vCPUs (AMD EPYC, Intel Xeon)."]}